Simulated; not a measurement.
{"material": "P4/nmm SnO(001) on Fm-3m PbSe(100)", "family": "junctions of semiconductors and insulators", "design": {"substrate": "PbSe", "film": "SnO", "fit": 1}, "method": "One abrupt interface between two stoichiometric slabs in vacuum, at 0 K, with the film strained to the substrate. Indices are on the axes of each space group's standard setting. Each crystal was relaxed beforehand in r²SCAN+rVV10 in VASP. The learned potential PET-MAD ranked its faces and endings, and with D3 chose the arrangement, and but for magnetic metals and some other magnets set the film's thinning and inner displacements and each slab's far face, which DFT holds as they are. r²SCAN+rVV10 in our DFT code (PAW, 480 eV, dipole correction) relaxed up to 6 Å on each side of the interface, and the same atoms of each slab alone, for up to three pairs of endings. The values are those of the pair with the highest work of separation less the cost of its two cuts, which is the potential's less what the bare slabs gain in DFT. Band edges are those of the unstrained bulk crystals in HSE06, plus any spin–orbit shift, lined up by the atoms' potentials in each slab's middle, and followed to the interface along any field there. The spin–orbit shifts of PbSe and SnO are HSE06's own, on that build. They're how far the whole zone's edges move, against the mean potential, when the coupling is turned on.", "check_against_measurements": {"summary": "The valence offsets were compared with published measurements on 103 pairs, whatever face was measured, and the conduction offsets on 40, many of them derived from measured gaps. They were 0.91 and 0.93 eV off (root mean square). Half of the valence offsets were within 0.38 eV, but 19 missed by over 1 eV, and the worst by 3.9 eV. Sorted afterwards, those with a face that is said to be made neutral by a partly filled plane, or with a warning of a field, did no better than predicting no change, and those with a gap of over 6 eV were about 1.2 eV off. The work and the dipole are unchecked. About a fifth of the library was added after this comparison: most of its magnets, ordered alloys and semimetals, every crystal of over 24 atoms, and those with Pr, Nd or a noble gas.", "properties": {"valence offset": {"bar": "missed, with a mean error in a change of 0.92 eV, against a bar of 0.35 and 1.76 for predicting no change", "least_change_taken_as_resolved": "0.95 eV"}, "conduction offset": {"bar": "missed, with a mean error in a change of 0.70 eV, against a bar of 0.35 and 1.42 for predicting no change", "least_change_taken_as_resolved": "0.95 eV"}}}, "known_limit": "Our DFT code often warns that a k-mesh, which is shifted off Γ, lacks the crystal's symmetry. For 107 bulk crystals with that warning, the HSE06 gaps were within 0.1 eV of VASP's. Its effect on the slabs is untested.", "warnings": ["Nothing tests how far the two crystals would react in time, or whether this interface could be grown. Other faces, endings or oxygen contents can give very different values."], "caution": "Some of these results are doubtful; see the notes after them.", "substrate": {"formula": "PbSe", "space_group": "Fm-3m", "lattice_lengths_A": [6.145, 6.145, 6.145], "face": "(100)", "cells_in_the_ending": 1, "outer_planes_before_relaxing": "PbSe, PbSe at 3.1 Å", "on_the_relaxed_bare_face": "each element's outermost atom lies at a depth of 0.0 Å for Se and 0.0 Å for Pb", "hse06_gap_eV": 0.15, "r2scan_rvv10_gap_without_spin_orbit_coupling_eV": 0.57, "spin_orbit_coupling_included": true, "bare_ionisation_energy_eV": 4.46, "bare_electron_affinity_eV": 4.3}, "film": {"formula": "SnO", "space_group": "P4/nmm", "lattice_lengths_A": [3.797, 3.797, 4.771], "face": "(001)", "cells_in_the_ending": 1, "outer_planes_before_relaxing": "Sn, O₂ at 1.2 Å, Sn at 2.3 Å", "on_the_relaxed_bare_face": "each element's outermost atom lies at a depth of 0.0 Å for Sn and 1.1 Å for O", "note": "The lattice lengths are the unstrained crystal's, and the bare levels the strained film's.", "hse06_gap_eV": 0.24, "r2scan_rvv10_gap_without_spin_orbit_coupling_eV": -0.01, "spin_orbit_coupling_included": true, "bare_ionisation_energy_eV": 4.31, "bare_electron_affinity_eV": 4.07}, "fit": "5 cells of SnO(001) on 4 of PbSe(100), with [2-10] along [011], in 75.5 Å² and 164 atoms; the film is strained by +2.4% and +2.4% in the plane and −0.7% along its normal", "values": {"valence_offset_eV": 0.01, "conduction_offset_eV": 0.09, "work_of_separation_J_per_m2": 0.33, "shortest_distance_across_A": 3.5, "interface_dipole_eV": -0.11, "alignment": "between types I and II, as the two valence edges are nearly level"}, "standard_errors": {}, "definitions": {"valence_offset_eV": "The film's valence edge less the substrate's.", "conduction_offset_eV": "The film's conduction edge less the substrate's.", "work_of_separation_J_per_m2": "The energy to part the interface into two relaxed slabs, with the film still strained.", "shortest_distance_across_A": "The shortest distance between an atom of the substrate and one of the film.", "interface_dipole_eV": "How far joining raises the film's levels against the substrate's, from where a common vacuum level puts them."}, "search": ["the learned potential PET-MAD, with D3's dispersion, relaxed 32 placings, and has a work of separation of 0.33 J/m² for this one", "PbSe ends, before relaxing and in one cell of its face, in PbSe, PbSe at 3.1 Å", "SnO ends, before relaxing and in one cell of its face, in Sn, O₂ at 1.2 Å, Sn at 2.3 Å"], "other_endings": [], "bonding": "shortest distance across 3.50 Å (Sn–Pb, the film's atom first); contacts within 1.17 times their covalent radii and 0.7 Å of both atoms' shortest: none", "structure": {"cell_A": [[8.69, 0.0, 0.0], [0.0, 8.69, 0.0], [0.0, 0.0, 60.48]], "symbols": "Pb Se Pb Se Pb Se Pb Se Pb Se Pb Se Pb Se Pb Se Pb Se Pb Se Pb Se Pb Se Pb Se Pb Se Pb Se Pb Se Pb Se Pb Se Pb Se Pb Se Pb Se Pb Se Pb Se Pb Se Pb Se Pb Se Pb Se Pb Se Pb Se Pb Se Pb Se Pb Se Sn O O Sn Sn O O Sn Sn O O Sn Sn O O Sn Sn O O Sn Sn O O Sn Sn O O Sn Sn O O Sn Sn O O Sn Sn O O Sn Sn O O Sn Sn O O Sn Sn O O Sn Sn O O Sn Sn O O Sn Sn O O Sn Sn O O Sn Sn O O Sn Sn O O Sn Sn O O Sn Sn O O Sn Sn O O Sn Sn O O Sn Sn O O Sn Sn O O Sn", "substrate_atoms": 64, "positions_from_the_learned_potential_A": [[2.17, 2.17, 7.03], [8.69, 8.68, 7.01], [8.69, 8.69, 9.91], [2.17, 2.17, 9.92], [2.17, 2.17, 13.12], [0.0, 0.0, 13.12], [0.0, 0.0, 16.19], [2.17, 2.17, 16.19], [2.17, 2.17, 19.26], [0.0, 0.0, 19.26], [0.0, 0.0, 22.34], [2.17, 2.17, 22.34], [2.16, 2.17, 25.54], [8.69, 8.67, 25.55], [8.69, 0.0, 28.51], [2.18, 2.18, 28.43], [2.17, 6.52, 7.03], [8.69, 4.34, 7.01], [8.69, 4.34, 9.91], [2.17, 6.51, 9.92], [2.17, 6.52, 13.12], [0.0, 4.35, 13.12], [0.0, 4.35, 16.19], [2.17, 6.52, 16.19], [2.17, 6.52, 19.26], [0.0, 4.35, 19.26], [0.0, 4.35, 22.34], [2.17, 6.52, 22.34], [2.16, 6.51, 25.54], [8.69, 4.33, 25.42], [8.68, 4.33, 28.42], [2.16, 6.51, 28.43], [6.51, 2.17, 7.03], [4.34, 8.68, 7.01], [4.34, 8.69, 9.91], [6.51, 2.17, 9.92], [6.52, 2.17, 13.12], [4.35, 0.0, 13.12], [4.35, 0.0, 16.19], [6.52, 2.17, 16.19], [6.52, 2.17, 19.26], [4.35, 0.0, 19.26], [4.35, 0.0, 22.34], [6.52, 2.17, 22.34], [6.53, 2.16, 25.54], [4.34, 8.68, 25.57], [4.34, 8.69, 28.45], [6.56, 2.15, 28.43], [6.51, 6.52, 7.03], [4.34, 4.34, 7.01], [4.34, 4.34, 9.91], [6.51, 6.51, 9.92], [6.52, 6.52, 13.12], [4.35, 4.35, 13.12], [4.35, 4.35, 16.19], [6.52, 6.52, 16.19], [6.52, 6.52, 19.26], [4.35, 4.35, 19.26], [4.35, 4.35, 22.34], [6.52, 6.52, 22.34], [6.51, 6.49, 25.54], [4.34, 4.33, 25.55], [4.33, 4.36, 28.52], [6.5, 6.47, 28.42], [6.08, 5.09, 53.47], [5.21, 6.83, 52.35], [4.34, 4.23, 52.33], [3.47, 5.97, 51.21], [6.08, 5.09, 48.56], [5.21, 6.83, 47.44], [4.34, 4.22, 47.44], [3.47, 5.96, 46.31], [6.08, 5.09, 43.82], [5.21, 6.83, 42.7], [4.34, 4.22, 42.7], [3.47, 5.96, 41.57], [6.08, 5.09, 39.08], [5.21, 6.83, 37.96], [4.34, 4.22, 37.96], [3.47, 5.96, 36.83], [6.11, 5.11, 34.18], [5.27, 6.85, 33.05], [4.34, 4.22, 33.14], [3.51, 5.93, 31.95], [7.82, 1.62, 53.47], [6.95, 3.35, 52.35], [6.08, 0.75, 52.33], [5.21, 2.49, 51.21], [7.81, 1.61, 48.56], [6.94, 3.35, 47.44], [6.08, 0.74, 47.44], [5.21, 2.48, 46.31], [7.81, 1.61, 43.82], [6.94, 3.35, 42.7], [6.08, 0.74, 42.7], [5.21, 2.48, 41.57], [7.81, 1.61, 39.08], [6.94, 3.35, 37.96], [6.08, 0.74, 37.96], [5.21, 2.48, 36.83], [7.8, 1.66, 34.19], [6.95, 3.4, 33.01], [6.06, 0.81, 33.07], [5.17, 2.52, 31.95], [2.61, 3.35, 53.47], [1.74, 5.09, 52.35], [0.86, 2.49, 52.33], [8.69, 4.23, 51.21], [2.6, 3.35, 48.56], [1.73, 5.09, 47.44], [0.86, 2.48, 47.44], [8.68, 4.22, 46.31], [2.6, 3.35, 43.82], [1.73, 5.09, 42.7], [0.86, 2.48, 42.7], [8.68, 4.22, 41.57], [2.6, 3.35, 39.08], [1.73, 5.09, 37.96], [0.86, 2.48, 37.96], [8.68, 4.22, 36.83], [2.57, 3.35, 34.19], [1.73, 5.06, 33.01], [0.82, 2.49, 33.01], [8.68, 4.24, 31.93], [4.34, 8.57, 53.47], [3.48, 1.61, 52.35], [2.6, 7.7, 52.33], [1.74, 0.75, 51.21], [4.34, 8.57, 48.56], [3.47, 1.61, 47.44], [2.6, 7.7, 47.44], [1.73, 0.75, 46.31], [4.34, 8.57, 43.82], [3.47, 1.61, 42.7], [2.6, 7.7, 42.7], [1.73, 0.75, 41.57], [4.34, 8.57, 39.08], [3.47, 1.61, 37.96], [2.6, 7.7, 37.96], [1.73, 0.75, 36.83], [4.34, 8.57, 34.18], [3.41, 1.6, 33.06], [2.62, 7.64, 33.05], [1.71, 0.71, 31.95], [0.87, 6.83, 53.47], [8.69, 8.57, 52.35], [7.82, 5.96, 52.33], [6.95, 7.7, 51.21], [0.86, 6.83, 48.56], [8.68, 8.56, 47.44], [7.81, 5.96, 47.44], [6.95, 7.7, 46.31], [0.86, 6.83, 43.82], [8.68, 8.56, 42.7], [7.81, 5.96, 42.7], [6.95, 7.7, 41.57], [0.86, 6.83, 39.08], [8.68, 8.56, 37.96], [7.81, 5.96, 37.96], [6.95, 7.7, 36.83], [0.88, 6.81, 34.19], [0.0, 8.58, 33.14], [7.86, 5.98, 33.02], [6.98, 7.75, 31.95]], "relaxed_positions_A": [[2.17, 2.17, 7.03], [8.69, 8.68, 7.01], [8.69, 8.69, 9.91], [2.17, 2.17, 9.92], [2.17, 2.17, 13.12], [0.0, 0.0, 13.12], [0.0, 0.0, 16.19], [2.17, 2.17, 16.19], [2.17, 2.17, 19.26], [0.0, 0.0, 19.26], [0.0, 0.0, 22.34], [2.17, 2.17, 22.34], [2.16, 2.18, 25.52], [8.69, 8.68, 25.55], [8.69, 0.0, 28.46], [2.18, 2.19, 28.44], [2.17, 6.52, 7.03], [8.69, 4.34, 7.01], [8.69, 4.34, 9.91], [2.17, 6.51, 9.92], [2.17, 6.52, 13.12], [0.0, 4.35, 13.12], [0.0, 4.35, 16.19], [2.17, 6.52, 16.19], [2.17, 6.52, 19.26], [0.0, 4.35, 19.26], [0.0, 4.35, 22.34], [2.17, 6.52, 22.34], [2.16, 6.51, 25.52], [8.69, 4.34, 25.42], [8.69, 4.34, 28.38], [2.15, 6.52, 28.44], [6.51, 2.17, 7.03], [4.34, 8.68, 7.01], [4.34, 8.69, 9.91], [6.51, 2.17, 9.92], [6.52, 2.17, 13.12], [4.35, 0.0, 13.12], [4.35, 0.0, 16.19], [6.52, 2.17, 16.19], [6.52, 2.17, 19.26], [4.35, 0.0, 19.26], [4.35, 0.0, 22.34], [6.52, 2.17, 22.34], [6.53, 2.17, 25.52], [4.35, 8.69, 25.6], [4.34, 8.69, 28.46], [6.55, 2.16, 28.43], [6.51, 6.52, 7.03], [4.34, 4.34, 7.01], [4.34, 4.34, 9.91], [6.51, 6.51, 9.92], [6.52, 6.52, 13.12], [4.35, 4.35, 13.12], [4.35, 4.35, 16.19], [6.52, 6.52, 16.19], [6.52, 6.52, 19.26], [4.35, 4.35, 19.26], [4.35, 4.35, 22.34], [6.52, 6.52, 22.34], [6.52, 6.5, 25.52], [4.34, 4.34, 25.55], [4.34, 4.35, 28.46], [6.5, 6.48, 28.43], [6.09, 5.1, 53.21], [5.22, 6.84, 52.1], [4.34, 4.23, 52.07], [3.48, 5.97, 50.95], [6.08, 5.1, 48.31], [5.21, 6.83, 47.18], [4.34, 4.23, 47.18], [3.47, 5.97, 46.06], [6.08, 5.1, 43.57], [5.21, 6.83, 42.44], [4.34, 4.23, 42.44], [3.47, 5.97, 41.32], [6.08, 5.1, 38.83], [5.21, 6.83, 37.7], [4.34, 4.23, 37.7], [3.47, 5.97, 36.58], [6.11, 5.11, 34.13], [5.26, 6.85, 33.01], [4.34, 4.22, 33.1], [3.51, 5.93, 31.9], [7.82, 1.62, 53.21], [6.95, 3.36, 52.1], [6.08, 0.76, 52.07], [5.22, 2.5, 50.95], [7.82, 1.62, 48.31], [6.95, 3.36, 47.18], [6.08, 0.75, 47.18], [5.21, 2.49, 46.06], [7.82, 1.62, 43.57], [6.95, 3.36, 42.44], [6.08, 0.75, 42.44], [5.21, 2.49, 41.32], [7.82, 1.62, 38.83], [6.95, 3.36, 37.7], [6.08, 0.75, 37.7], [5.21, 2.49, 36.58], [7.81, 1.66, 34.14], [6.95, 3.4, 32.97], [6.06, 0.81, 33.03], [5.17, 2.51, 31.9], [2.61, 3.36, 53.21], [1.74, 5.1, 52.1], [0.87, 2.49, 52.07], [8.69, 4.23, 50.95], [2.6, 3.36, 48.31], [1.73, 5.1, 47.18], [0.87, 2.49, 47.18], [8.69, 4.23, 46.06], [2.6, 3.36, 43.57], [1.73, 5.1, 42.44], [0.87, 2.49, 42.44], [8.69, 4.23, 41.32], [2.6, 3.36, 38.83], [1.73, 5.1, 37.7], [0.87, 2.49, 37.7], [8.69, 4.23, 36.58], [2.57, 3.35, 34.14], [1.74, 5.06, 32.97], [0.83, 2.49, 32.97], [8.69, 4.23, 31.88], [4.35, 8.57, 53.21], [3.48, 1.62, 52.1], [2.61, 7.71, 52.07], [1.74, 0.76, 50.95], [4.34, 8.57, 48.31], [3.47, 1.62, 47.18], [2.6, 7.7, 47.18], [1.73, 0.75, 46.06], [4.34, 8.57, 43.57], [3.47, 1.62, 42.44], [2.6, 7.7, 42.44], [1.73, 0.75, 41.32], [4.34, 8.57, 38.83], [3.47, 1.62, 37.7], [2.6, 7.7, 37.7], [1.73, 0.75, 36.58], [4.34, 8.57, 34.13], [3.41, 1.6, 33.02], [2.62, 7.65, 33.01], [1.71, 0.72, 31.9], [0.87, 6.84, 53.21], [8.69, 8.57, 52.1], [7.82, 5.97, 52.07], [6.95, 7.71, 50.95], [0.87, 6.84, 48.31], [8.69, 8.57, 47.18], [7.82, 5.97, 47.18], [6.95, 7.7, 46.06], [0.87, 6.84, 43.57], [8.69, 8.57, 42.44], [7.82, 5.97, 42.44], [6.95, 7.7, 41.32], [0.87, 6.84, 38.83], [8.69, 8.57, 37.7], [7.82, 5.97, 37.7], [6.95, 7.7, 36.58], [0.88, 6.81, 34.14], [0.0, 8.58, 33.1], [7.86, 5.97, 32.97], [6.98, 7.74, 31.9]], "largest_force_eV_per_A": 0.054}, "notes_on_the_results": {"warnings": ["Spin–orbit coupling may close or invert PbSe's gap, so its edges may be out by a few tenths of an eV.", "r²SCAN all but closes SnO's gap, so its edges are less sure.", "The comparison with measurements had no search of the whole zone, and took every spin–orbit shift from r²SCAN, so it doesn't test how the edges of PbSe and SnO are found here."]}, "run_times": ["structure search with the learned potential PET-MAD and D3 (164 atoms): 303 s on 16 vCPUs (AMD EPYC).", "r²SCAN+rVV10 potentials and edges of a bulk crystal in our DFT code, 2 runs (2 to 4 atoms): 4 to 7 s each on 16 vCPUs (AMD EPYC, Intel Xeon).", "HSE06 band edges of a bulk crystal in our DFT code, 2 runs (2 to 4 atoms): 6 to 8 s each on 16 vCPUs (AMD EPYC).", "r²SCAN+rVV10 relaxation of a slab in our DFT code, 3 runs (64 to 164 atoms): 52 to 466 s each on 16 vCPUs (AMD EPYC, Intel Xeon).", "r²SCAN+rVV10 single point of a slab in our DFT code (164 atoms): 255 s on 60 vCPUs (AMD EPYC).", "r²SCAN+rVV10 single point of a slab in our DFT code, 2 runs (64 to 100 atoms): 47 to 140 s each on 16 vCPUs (AMD EPYC).", "HSE06 band edges of PbSe, at listed points and over the zone, in our DFT code (2 atoms): 9 s on 16 vCPUs (Intel Xeon).", "HSE06 band edges of PbSe over the zone, without and with spin–orbit coupling, each started from r²SCAN, in our DFT code (2 atoms): 41 s on 16 vCPUs (Intel Xeon).", "HSE06 band edges of SnO, at listed points and over the zone, in our DFT code (4 atoms): 9 s on 16 vCPUs (AMD EPYC).", "HSE06 band edges of SnO over the zone, without and with spin–orbit coupling, each started from r²SCAN, in our DFT code (4 atoms): 87 s on 16 vCPUs (Intel Xeon)."]}